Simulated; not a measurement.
{"title": "Electromigration barriers: the Al antisite with a vacancy in Al4Ca", "crystal": {"formula": "Al4Ca", "structure": "space group I4/mmm", "space group": "I4/mmm (139)", "r²SCAN conventional cell's edges in Å, and its angles": [4.333, 4.333, 11.192, 90.0, 90.0, 90.0]}, "method": "Plane-wave PAW DFT in our DFT code, in a periodic cell of 125 sites, at the perfect crystal's lattice at 0 K, with no spin–orbit coupling or zero-point energy. The learned potential PET-MAD proposed the starting structures, and gives none of the values. Structures and vibrations are r²SCAN's, without spin, with 0.25 eV of Gaussian smearing and k-points about 0.21 Å⁻¹ apart. Energies are single points on an interpolated mesh that is three times as fine, extrapolated from 0.15 eV of smearing to none, each with a search for lower electronic and magnetic states at 0.29 Å⁻¹. PBEsol and RPBE take those structures, scaled to their own volumes of the crystal. The smooth cutoff's middle is 360 eV in r²SCAN and 360 eV in the others. Each energy is corrected to zero pressure, by r²SCAN's stress and bulk modulus. The vibrations of form 2 and form 4 were run separately, in 14 minutes on an H100, and aren't among its listed runs.", "lab_check": "This method missed its lab check. The main method differed from the measured values of 12 energies of vacancies' formation and migration by 12% on average; 5 elements' activation energies of self-diffusion by 3% on average; 5 elements' diffusion coefficients at high temperatures by a factor of 6.9 on average (all too low); 7 tracers' activation energies in compounds by 27% on average (5 too high); and 4 tracers' diffusion coefficients in compounds by a factor of 110 on average (all too low). Those are in Al, Co, Cu, Mo, MoSi2, Ni2Si, Ni3Al, NiAl, TiAl and W, and we found no firm value for Ru, Rh or Ir. Only the compounds' tracers were outside our limits. Compounds were taken as exactly stoichiometric, though a slight excess of one element can move their energies by more than these misses.", "our_tests": "In r²SCAN, in five or six crystals of high symmetry, cells of over twice the size moved 24 single defects' formation energies by 2% on average (0.13 eV at most), and 10 vacancies' barriers by 2% (0.08 eV). One of those cells' 9 searches for an interstitial missed its lowest form, by 0.2 eV. Denser k-points moved such energies by under 1% on average, and prefactors by up to threefold. A second search, on another potential, repeated 20 of 20 defects' barriers, and VASP's single points differed on 13 by under 1% on average (0.04 eV at most). A search can still miss a lower form or route. ", "about": "As this defect travels it carries 1 Al atom with it and 2 Ca atoms the other way. A migration barrier is the highest saddle of the lowest route found on which the defect advances without end, over the lowest form that has the same atoms, which needn't lie on that route. How much it carries depends on its number too, so the activation energy adds its formation energy, with atoms taken from or given to the bulk. That is an effective energy at 300 °C, with the chemical potentials that the bulk's single defects set at the exact composition. Rates are from classical harmonic transition-state theory, with the forms in equilibrium with each other, and are poor for barriers under about 0.15 eV. All methods use r²SCAN's vibrations of all the free atoms, in which any mode under 1.0 THz counts as that, but for a saddle's unstable one. Diffusion is that of a walk on the listed hops. A hop with no prefactor of its own takes that of r²SCAN's limiting one, and a form with no vibrations of its own takes the entropy of r²SCAN's lowest. The walk's count of parallel paths can be threefold off. The temperatures stand for a working chip, an accelerated test and the hottest step in making its wiring, at zero pressure. The current's force isn't calculated here. Lengths are in Å, volumes in Å³, charges in e and moments in μB. Bader charges are rough, and are left out where the program found their basins unstable.", "search": {"about": "The potential tried hops of near atoms of either element into an empty site, and of two in a chain where one alone fell back. The defect had to stay within about 5 Å across, with at most three further misplaced atoms or empty sites. It sought no saddle over 7 eV. r²SCAN screened the likely hops by single points, and refined the lowest routes by climbing-image elastic bands.", "on the potential": {"forms": 74, "elastic bands": 531}, "in r²SCAN": {"single points": 24, "relaxations": 9, "elastic bands": 11}}, "effective formation energy of its lowest form, eV": {"r²SCAN": 1.72, "PBEsol": 1.0, "RPBE": 1.11, "spread": "0.72 eV, or 56% of their mean size"}, "binding energy of form 1 against its parts far apart (Ca vacancy and Al on Ca's site), in eV, positive if bound": {"r²SCAN": -0.01, "PBEsol": -0.02, "RPBE": -0.02}, "supercell": [[0.0, 0.0, -11.1918], [10.8328, -10.8328, -5.5959], [-10.8328, -10.8328, 5.5959]], "perfect crystal, in r²SCAN": {"Al": {}, "Ca": {}}, "forms, with energies over each method's lowest": [{"form": 1, "energy, eV": {"r²SCAN": 0.0, "PBEsol": 0.15, "RPBE": 0.0}, "in r²SCAN": {"parts": [{"part": "Ca vacancy", "neighbours": {"Al": "4 at 3.26, 4 at 3.29, 2 at 3.53, 6 at 3.54"}, "neighbours in the perfect cell": {"Al": "8 at 3.32, 8 at 3.54"}}, {"part": "Al on Ca's site", "neighbours": {"Al": "4 at 2.87, 2 at 3.14"}}], "the parts' distances from each other, from an antisite's lattice site": [4.33], "other atoms far off any site, with that distance": [["Al", 0.72]], "structure": {"elements, in order": "Al101Ca23", "positions": [[-2.1467, -12.9908, -2.7897], [-2.1441, -15.1659, -1.2646], [-2.1459, -15.1659, -9.9274], [0.0025, -15.1662, -2.8084], [0.0017, -15.1655, -8.3847], [0.011, -17.2978, -6.8568], [0.0067, -17.3, -4.3339], [2.1546, -17.3308, -8.4036], [2.1536, -13.0011, -2.7893], [2.1544, -15.1659, -1.2589], [2.1543, -15.1658, -9.9331], [4.3188, -15.1657, -2.7813], [4.3404, -10.8531, -8.386], [4.2885, -13.0394, -6.8624], [4.2903, -13.0369, -4.3278], [6.4747, -12.9881, -8.3894], [-6.4922, -8.6463, -2.7904], [-6.5058, -10.8193, -1.2686], [-6.5067, -10.8195, 1.2688], [-4.3439, -10.8632, -2.8112], [-4.3442, -10.8633, -8.3807], [-4.2689, -13.057, -6.8595], [-4.2704, -13.0569, -4.332], [-2.1458, -12.9914, -8.4022], [-2.1683, -8.6627, -2.7992], [-2.1805, -10.8175, -1.2661], [-2.1807, -10.8181, -9.9254], [-0.0101, -10.8455, -2.7988], [-0.01, -10.845, -8.3931], [0.0095, -13.0327, -6.8576], [0.008, -13.033, -4.3347], [2.1541, -13.0009, -8.4035], [2.1648, -8.6626, -2.7971], [2.1695, -10.8247, -1.2703], [2.1695, -10.8246, -9.9218], [4.3413, -10.8513, -2.8044], [4.3667, -6.511, -8.403], [4.3268, -8.6798, -6.8645], [4.3261, -8.6793, -4.327], [6.489, -8.6357, -8.4068], [6.4884, -8.6356, -13.9764], [6.5032, -10.8143, -12.4602], [6.502, -10.8148, -9.9224], [8.665, -10.836, -13.9885], [-2.1476, -17.3413, -2.7889], [8.6521, -8.6818, -6.8614], [8.6522, -8.6805, -15.5206], [-0.0104, -19.487, -2.7982], [2.153, -17.3306, -2.7894], [-8.6632, -8.6742, 4.3256], [-8.6634, -8.6743, -4.3259], [-6.4916, -8.6472, 2.7911], [4.3192, -15.166, -8.4116], [-6.5435, -6.4601, -1.2669], [-6.5433, -6.4614, 1.2678], [-4.3577, -6.5111, -2.7938], [-4.3574, -6.5113, -8.3976], [-4.3299, -8.6844, -6.8647], [-4.3306, -8.6843, -4.3269], [-2.1679, -8.6631, -8.3928], [-2.1738, -4.333, -2.7966], [-2.1778, -6.4972, -1.272], [-2.1781, -6.4974, -9.9198], [0.0009, -6.5024, -2.793], [0.0001, -6.5023, -8.3985], [-0.0005, -8.6744, -6.8677], [-0.0007, -8.6748, -4.3239], [2.1652, -8.6629, -8.3944], [2.1645, -4.3331, -2.7997], [2.1835, -6.4954, -1.2724], [2.1824, -6.4956, -9.9193], [4.3681, -6.5106, -2.7886], [-6.4661, -12.9882, -2.8071], [4.3287, -4.3332, -6.8668], [4.3273, -4.333, -4.325], [-4.3196, -15.1659, -2.7719], [-4.321, -15.1659, -8.4197], [6.5641, -6.4419, -12.4553], [6.5622, -6.4421, -9.9279], [-2.1449, -17.34, -8.4014], [6.4758, -12.9873, -13.9932], [-4.3384, -4.333, -6.8673], [-4.3382, -4.3332, -4.3251], [-2.173, -4.3331, -8.395], [8.6645, -10.8361, -8.395], [-2.1778, -2.1689, -1.272], [-2.178, -2.1689, -9.9198], [0.0008, -2.1639, -2.7931], [0.0001, -2.1637, -8.3985], [-0.005, -4.3331, -6.8681], [-0.006, -4.3332, -4.3236], [2.1656, -4.3331, -8.392], [-8.668, -10.8363, 2.7987], [2.1835, -2.1707, -1.2724], [2.1824, -2.1705, -9.9193], [-6.4648, -12.9883, 2.8072], [-0.0098, -19.486, -8.3925], [-0.0003, 0.0084, -6.8676], [-0.0008, 0.0083, -4.3239], [-8.6674, -10.8361, -2.7985], [-1.4458, -15.1659, -5.5984], [-0.0017, -17.3511, -0.0003], [4.3314, -12.9946, -11.192], [-6.4675, -10.861, -5.596], [-4.33, -12.9995, -0.0007], [-2.1528, -10.845, -5.5962], [-0.0017, -12.9807, -0.0004], [2.1454, -10.86, -5.5958], [4.3653, -8.6379, -11.1918], [6.4703, -10.8573, -5.5956], [8.68, -8.654, -11.1922], [-8.6873, -8.6389, 0.0003], [-6.5014, -6.5043, -5.5961], [-4.3625, -8.6416, 0.0002], [-2.1757, -6.5062, -5.5959], [0.0006, -8.6558, -0.0001], [2.1654, -6.5055, -5.5959], [4.3493, -4.3331, -11.1917], [6.5027, -6.4995, -5.5964], [-4.3535, -4.3331, 0.0007], [-2.1757, -2.16, -5.5957], [-0.0004, -4.3331, 0.0], [2.1654, -2.1607, -5.5959], [0.0006, -0.0104, 0.0001]]}}}, {"form": 2, "energy, eV": {"r²SCAN": 0.05, "PBEsol": 0.16, "RPBE": 0.02}, "in r²SCAN": {"parts": ["Ca vacancy", "Al on Ca's site"], "the parts' distances from each other, from an antisite's lattice site": [6.13], "other atoms far off any site, with that distance": [["Al", 0.65]], "its vibrations' entropy over form 1's, with thermal expansion, in k": 1.2, "its share of these defects at 300 °C": 0.69}}, {"form": 3, "energy, eV": {"r²SCAN": 0.51, "PBEsol": 0.49, "RPBE": 0.44}, "in r²SCAN": {"parts": ["Ca vacancy", "Al on Ca's site"], "the parts' distances from each other, from an antisite's lattice site": [6.13], "other atoms far off any site, with that distance": [["Al", 1.48], ["Al", 1.15]]}}, {"form": 4, "energy, eV": {"r²SCAN": 0.58, "PBEsol": 0.0, "RPBE": 0.3}, "in r²SCAN": {"parts": [{"part": "Al vacancy", "site's multiplicity and symmetry": "4, -4m2"}, "Al on Ca's site", "Al on Ca's site"], "the parts' distances from each other, from an antisite's lattice site": [3.54, 3.54, 4.33], "other atoms far off any site, with that distance": [["Al", 0.85], ["Al", 0.81], ["Al", 0.78], ["Al", 0.77], ["Al", 0.72], ["Al", 0.63]], "its vibrations' entropy over form 1's, with thermal expansion, in k": 1.9}}, {"form": 5, "energy, eV": {"r²SCAN": 0.63, "PBEsol": 0.02, "RPBE": 0.34}, "in r²SCAN": {"parts": [{"part": "Al vacancy", "site's multiplicity and symmetry": "4, -4m2"}, "Al on Ca's site", "Al on Ca's site"], "the parts' distances from each other, from an antisite's lattice site": [3.54, 3.54, 4.33], "other atoms far off any site, with that distance": [["Al", 0.79], ["Al", 0.77], ["Al", 0.76], ["Al", 0.75], ["Al", 0.73], ["Al", 0.73]]}}, {"form": 6, "energy, eV": {"r²SCAN": 0.78, "PBEsol": 0.2, "RPBE": 0.48}, "in r²SCAN": {"parts": [{"part": "Al vacancy", "site's multiplicity and symmetry": "4, -4m2"}, "Al on Ca's site", "Al on Ca's site"], "the parts' distances from each other, from an antisite's lattice site": [5.59, 3.54, 6.13], "other atoms far off any site, with that distance": [["Al", 1.08], ["Al", 0.9], ["Al", 0.81], ["Al", 0.7], ["Al", 0.68]]}}], "hops, with energies likewise": [{"hop": 1, "from form": 1, "to form": 1, "moves": ["Al goes 2.89 Å along about ⟨100⟩, from Ca's site to Ca's site"], "saddle, eV": {"r²SCAN": 0.41, "PBEsol": 0.77, "RPBE": 0.5}}, {"hop": 2, "from form": 4, "to form": 5, "moves": ["Al goes 1.48 Å along about ⟨101⟩"], "saddle, eV": {"r²SCAN": 0.67, "PBEsol": 0.0, "RPBE": 0.33}}, {"hop": 3, "from form": 2, "to form": 3, "moves": ["Al goes 2.64 Å, from Al's site to off the sites", "Al goes 2.61 Å, from Al's site to Al's site", "Al goes 0.98 Å, from Ca's site to off the sites"], "saddle, eV": {"r²SCAN": 0.84, "PBEsol": 0.66, "RPBE": 0.68}}, {"hop": 4, "from form": 6, "to form": 3, "moves": ["Al goes 2.25 Å, from off the sites to Al's site", "Al goes 1.89 Å along about ⟨110⟩"], "saddle, eV": {"r²SCAN": 0.98, "PBEsol": 0.67, "RPBE": 0.78}}, {"hop": 5, "from form": 1, "to form": 5, "moves": ["Al goes 3.05 Å, from Al's site to Ca's site", "Al goes 1.14 Å"], "saddle, eV": {"r²SCAN": 0.9, "PBEsol": 0.92, "RPBE": 0.83}}, {"hop": 6, "from form": 4, "to form": 1, "moves": ["Al goes 2.9 Å, from off the sites to Al's site", "Al goes 0.77 Å along about ⟨20-1⟩"], "saddle, eV": {"r²SCAN": 0.97, "PBEsol": 0.97, "RPBE": 0.88}}, {"hop": 7, "from form": 2, "to form": 6, "moves": ["Al goes 3.97 Å, from Al's site to Ca's site"], "saddle, eV": {"r²SCAN": 1.09, "PBEsol": 0.95, "RPBE": 0.93}}, {"hop": 8, "from form": 2, "to form": 1, "moves": ["Ca goes 4.29 Å along about ⟨100⟩, from Ca's site to Ca's site", "Al swings aside and back", "Al goes 0.64 Å"], "saddle, eV": {"r²SCAN": 1.87, "PBEsol": 1.92, "RPBE": 1.64}, "r²SCAN Vineyard prefactor from form 1, THz": 0.25}], "directions": {"in the basal plane": {"the hops in one period of r²SCAN's route, each in some orientation and sense": [8, 8, 8, 1, 8], "limiting hop": {"r²SCAN": 8, "PBEsol": 8, "RPBE": 8}, "migration barrier, eV": {"r²SCAN": 1.87, "PBEsol": 1.92, "RPBE": 1.64, "spread": "0.27 eV, or 15% of their mean size"}, "activation energy, with its formation, eV": {"r²SCAN": 3.58, "PBEsol": 2.92, "RPBE": 2.76, "spread": "0.83 eV, or 27% of their mean size"}, "r²SCAN migration volume": 15.0, "rates": {"r²SCAN unstable mode, i THz": 2.5, "r²SCAN Vineyard prefactor from form 1, in the fixed cell, THz": 0.25, "prefactor with thermal expansion, as used, THz": 5.9, "prefactor in a method with another limiting hop or lowest form, from r²SCAN's vibrations of those, with thermal expansion, as used, THz": {"PBEsol": 0.88}, "log10 of the passages over one such saddle each way, per second, over the number of defects in the lowest form": {"100 °C": {"r²SCAN": -12.4, "PBEsol": -13.9, "RPBE": -9.4, "spread": 4.5}, "300 °C": {"r²SCAN": -3.6, "PBEsol": -4.9, "RPBE": -1.7, "spread": 3.2}, "400 °C": {"r²SCAN": -1.2, "PBEsol": -2.4, "RPBE": 0.5, "spread": 2.9}}}, "log10 of the defect's own diffusion coefficient at 300 °C, in cm²/s": {"r²SCAN": -19.2, "PBEsol": -20.3, "RPBE": -17.4}, "doubts": ["Some of these results are doubtful; see the notes after them."], "limiting saddle, in r²SCAN": {"moving atoms": [{"element": "Ca", "off the straight line": 0.79, "neighbours": {"Al": "1 at 2.82, 1 at 2.90, 1 at 3.09, 2 at 3.14, 1 at 3.17, 1 at 3.27, 1 at 3.44"}}, {"element": "Al", "off the straight line": 0.71, "neighbours": {"Al": "1 at 2.54, 2 at 2.62, 1 at 2.82, 1 at 2.89", "Ca": "1 at 3.13"}}, {"element": "Al", "off the straight line": 1.37, "neighbours": {"Al": "1 at 2.54, 1 at 2.70, 1 at 2.73, 1 at 2.76, 1 at 2.82, 1 at 2.89, 1 at 2.93", "Ca": "1 at 3.20"}}], "structure": {"elements, in order": "Al101Ca23", "positions": [[-2.2668, -12.9605, -2.7094], [-2.2734, -15.1542, -1.1811], [-2.1767, -15.1288, -9.8405], [0.0087, -15.5265, -2.3992], [0.1061, -14.9741, -8.494], [-0.0581, -17.143, -6.8904], [-0.044, -17.2461, -4.3447], [2.1695, -17.2844, -8.3622], [2.2747, -13.0034, -2.7923], [2.2881, -15.1614, -1.2028], [2.3087, -15.0827, -9.8697], [4.3851, -15.1263, -2.819], [4.3562, -10.7723, -8.4493], [4.1901, -12.8747, -6.9009], [4.3663, -12.9598, -4.3714], [6.4616, -12.9949, -8.3811], [-6.4241, -8.6146, -2.7966], [-6.5013, -10.7817, -1.2669], [-6.5027, -10.8056, 1.2752], [-4.3294, -10.8022, -2.7766], [-4.3119, -10.7446, -8.4362], [-4.1479, -12.86, -6.8838], [-4.3084, -12.9217, -4.3532], [-1.8762, -12.9323, -8.3174], [-2.1183, -8.6071, -2.813], [-2.1604, -10.7559, -1.2792], [-2.1677, -10.8235, -9.9639], [-0.0203, -10.9901, -2.8383], [0.0714, -10.6851, -8.6881], [-0.9545, -14.5771, -6.1326], [-0.0215, -13.5438, -3.9202], [1.9603, -12.855, -8.3533], [2.1899, -8.5959, -2.8186], [2.1715, -10.7859, -1.3527], [2.2545, -10.8241, -10.0416], [4.3631, -10.8376, -2.8272], [4.3268, -6.447, -8.3961], [4.3066, -8.646, -6.8997], [4.3165, -8.7014, -4.3614], [6.5225, -8.7026, -8.3603], [6.4971, -8.6642, -14.0283], [6.517, -10.8028, -12.4729], [6.5379, -10.836, -9.9336], [8.6804, -10.8383, -13.9969], [-2.1648, -17.3048, -2.7648], [8.7111, -8.623, -6.8497], [8.6952, -8.6712, -15.5038], [0.0375, -19.4656, -2.8048], [2.1534, -17.3159, -2.791], [-8.6373, -8.608, 4.3546], [-8.6186, -8.636, -4.2897], [-6.4595, -8.6345, 2.8139], [4.4384, -15.1009, -8.3479], [-6.4836, -6.4534, -1.2605], [-6.4943, -6.4777, 1.2763], [-4.3251, -6.5086, -2.8147], [-4.3132, -6.4711, -8.4019], [-4.2548, -8.6455, -6.8764], [-4.2447, -8.6984, -4.3443], [-2.1292, -8.6342, -8.4492], [-2.1244, -4.2764, -2.8169], [-2.1567, -6.4304, -1.2989], [-2.1576, -6.4676, -9.9575], [0.0004, -6.5721, -2.8655], [0.019, -6.4673, -8.4254], [0.0554, -8.6549, -6.9427], [0.0461, -8.8087, -4.365], [2.1963, -8.6432, -8.4934], [2.1987, -4.2609, -2.8165], [2.1514, -6.4232, -1.3059], [2.1818, -6.4606, -9.9643], [4.3245, -6.5123, -2.8253], [-6.4777, -12.9601, -2.8113], [4.3555, -4.282, -6.8571], [4.3822, -4.3154, -4.3084], [-4.3433, -15.1398, -2.8339], [-4.325, -15.1153, -8.3013], [6.4458, -6.5298, -12.4446], [6.4859, -6.5562, -9.9032], [-2.2278, -17.3477, -8.3712], [6.5229, -12.9767, -14.012], [-4.2925, -4.3047, -6.8712], [-4.2754, -4.3328, -4.3342], [-2.1396, -4.3194, -8.412], [8.6927, -10.7764, -8.3917], [-2.1765, -2.1101, -1.2901], [-2.1399, -2.1557, -9.939], [0.011, -2.1728, -2.8086], [0.0192, -2.1173, -8.3971], [0.0274, -4.2962, -6.8829], [0.0401, -4.3605, -4.3398], [2.1944, -4.3112, -8.4055], [-8.6569, -10.755, 2.8065], [2.1913, -2.0918, -1.2867], [2.1797, -2.1401, -9.9316], [-6.4271, -12.9738, 2.833], [0.0261, -19.4243, -8.3604], [0.0117, 0.064, -6.8642], [0.0204, 0.0084, -4.3185], [-8.6578, -10.8193, -2.8027], [-3.3406, -15.2096, -5.5455], [0.0284, -17.3061, 0.184], [4.3864, -12.97, -11.1935], [-6.446, -10.794, -5.609], [-4.3212, -12.9453, 0.0591], [-0.1129, -11.5642, -5.9288], [0.0222, -13.0096, -0.1002], [2.2352, -15.1251, -5.6086], [4.3376, -8.6477, -11.2428], [6.5041, -10.8137, -5.6179], [8.6849, -8.6339, -11.1886], [-8.691, -8.5869, 0.0015], [-6.417, -6.5042, -5.5778], [-4.3234, -8.6122, -0.0184], [-2.11, -6.512, -5.6197], [0.0187, -8.6238, -0.0768], [2.1828, -6.492, -5.6144], [4.2909, -4.2696, -11.2153], [6.4773, -6.5179, -5.5774], [-4.3394, -4.2804, -0.0191], [-2.1339, -2.1486, -5.6036], [0.0108, -4.289, -0.0281], [2.185, -2.1388, -5.5903], [0.0298, 0.0243, -0.0003]]}}, "notes_on_the_results": {"doubts": ["Hop 8's Vineyard prefactor from form 2 is 0.064 THz, about a hundredfold or more from our hops' median. With thermal expansion, as used, that hop's prefactor from that form is 1.8 THz. We haven't tested whether the harmonic approximation holds there, so the rates or diffusion that rest on it, in r²SCAN and RPBE, may be far off.", "Hop 8's Vineyard prefactor from form 4 is 8.2e-05 THz, about a hundredfold or more from our hops' median. With thermal expansion, as used, that hop's prefactor from that form is 0.88 THz. We haven't tested whether the harmonic approximation holds there, so the rates or diffusion that rest on it, in PBEsol, may be far off."]}}, "along c": "The search found no route that advances without end."}, "for reference, copper's vacancy, calculated alike": {"migration barrier, eV": {"r²SCAN": 0.81, "PBEsol": 0.82, "RPBE": 0.69}, "activation energy, with its formation, eV": {"r²SCAN": 1.96, "PBEsol": 2.07, "RPBE": 1.68}}, "doubts": ["Some of these results are doubtful; see the notes after them."], "notes_on_the_results": {"doubts": ["The potential's search left paths untried or unsettled that might be lower."]}, "run_times": ["r²SCAN relaxation of the crystal, and its stresses in each functional, in our DFT code (5 atoms): 65 s on 16 vCPUs (AMD EPYC).", "r²SCAN relaxation in our DFT code (125 atoms): 7 s on one H200.", "r²SCAN single point, with a search for lower electronic states, in our DFT code (125 atoms): 16 s on one H200.", "PBEsol single point, with a search for lower electronic states, in our DFT code (125 atoms): 11 s on one H200.", "RPBE single point, with a search for lower electronic states, in our DFT code (125 atoms): 11 s on one H200.", "r²SCAN vibrations in our DFT code, 2 runs (125 atoms): 11 to 12 s each on one H200.", "search for forms and paths on a learned potential (124 atoms): 6,937 s on 16 vCPUs (AMD EPYC).", "r²SCAN single points on proposed structures in our DFT code, 4 runs (124 atoms): 14 to 17 s each on one H100.", "r²SCAN relaxation in our DFT code, 9 runs (124 atoms): 23 to 236 s each on 16 vCPUs (AMD EPYC, Intel Xeon).", "r²SCAN climbing-image elastic band in our DFT code, 11 runs (124 atoms): 230 to 1,933 s each on 16 vCPUs (AMD EPYC, Intel Xeon).", "r²SCAN single point, with a search for lower electronic states, in our DFT code, 14 runs (124 atoms): 127 to 444 s each on 16 vCPUs (AMD EPYC, Intel Xeon, Intel Xeon 6975P-C).", "PBEsol single point, with a search for lower electronic states, in our DFT code, 14 runs (124 atoms): 89 to 295 s each on 16 vCPUs (AMD EPYC, Intel Xeon, Intel Xeon 6975P-C).", "RPBE single point, with a search for lower electronic states, in our DFT code, 14 runs (124 atoms): 101 to 285 s each on 16 vCPUs (AMD EPYC, Intel Xeon).", "r²SCAN vibrations, for some of the atoms, in our DFT code, 10 runs (124 atoms): 63 to 101 s each on one H100.", "r²SCAN vibrations, for some of the atoms, in our DFT code (124 atoms): 3,826 s on 16 vCPUs (Intel Xeon)."]}